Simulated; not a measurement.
{"series": "Adsorption of N2O on the hydroxylated (100) faces of Si and Ge", "what_changes": "the share of Ge", "about": "These values are gathered from the members' own records, and the series may have further members that aren't given here. A pair of members is compared in the methods that have both. The methods disagree on it if two put it in opposite orders, each by more than any stated margin, and it's otherwise too close to tell if one is within that margin. Signs are counted likewise. A percentage is null where the mean size is within the margin. Agreement between methods doesn't show that they're right.", "quantities": [{"quantity": "adsorption energy, in eV", "methods_and_checks": ["Plane-wave PAW DFT, with one adsorbate in a periodic slab's cell. A learned potential proposed the poses, r²SCAN+rVV10 relaxed the best, and the other functionals took its lowest structure, which they relaxed again on metals and left as it was elsewhere, so another form may be lower in them. Each value is for the lowest structure found in which the adsorbate stays whole, counted from the clean slab and the free adsorbate, and is negative for binding. A member that reacted in every start, or in effect in its lowest structure, is missing. Reactions weren't searched for and no barrier was calculated, so a member with no remark on a lower product may be only metastable too. Members can also differ in their cell, as each one's coverage shows, and unlike surfaces in their slab's thickness and in how fully they're ended."], "members": [{"member": "Si(100)-(2×1), with one OH and one H on each dimer, and every OH on the same side of the row", "note": "0.8 per nm²; hydrogen-bonded; counted from a metastable form of the clean slab; the search also met a lower product of a reaction, at -4.93 eV in r²SCAN+rVV10; its class is unchecked against measurements", "r²SCAN+rVV10": -0.27, "rev-vdW-DF2": -0.24, "RPBE-D3": -0.21, "HSE06-D3": -0.26, "ωB97M-V": -0.26}, {"member": "Si₀.₅Ge₀.₅(100), with OH on each dimer's Si and H on its Ge, on alternate sides of the row", "note": "0.8 per nm²; hydrogen-bonded; the search also met a lower product of a reaction, at -4.53 eV in r²SCAN+rVV10; its class is unchecked against measurements", "r²SCAN+rVV10": -0.29, "rev-vdW-DF2": -0.24, "RPBE-D3": -0.22, "HSE06-D3": -0.29, "ωB97M-V": -0.32}, {"member": "Ge(100)-(2×1), with one OH and one H on each dimer, and every OH on the same side of the row", "note": "0.8 per nm²; hydrogen-bonded; the search also met a lower product of a reaction, at -3.29 eV in r²SCAN+rVV10; its class is unchecked against measurements", "r²SCAN+rVV10": -0.3, "rev-vdW-DF2": -0.25, "RPBE-D3": -0.22, "HSE06-D3": -0.28, "ωB97M-V": -0.28}], "agreement": {"margin": 0.05, "all methods": {"on_each_member's_sign": {"agree": 3, "disagree": 0}, "on_each_pair's_order": {"agree": 0, "disagree": 0, "too_close_to_tell": 3}}, "rev-vdW-DF2 against r²SCAN+rVV10": {"on_each_member's_sign": {"agree": 3, "disagree": 0}, "on_each_pair's_order": {"agree": 0, "disagree": 0, "too_close_to_tell": 3}, "mean_difference": 0.0433, "mean_absolute_difference_as_percent_of_the_mean_size": 15.1, "mean_absolute_difference_in_changes_between_members_as_percent_of_their_mean_size": null}, "RPBE-D3 against r²SCAN+rVV10": {"on_each_member's_sign": {"agree": 3, "disagree": 0}, "on_each_pair's_order": {"agree": 0, "disagree": 0, "too_close_to_tell": 3}, "mean_difference": 0.07, "mean_absolute_difference_as_percent_of_the_mean_size": 24.4, "mean_absolute_difference_in_changes_between_members_as_percent_of_their_mean_size": null}, "HSE06-D3 against r²SCAN+rVV10": {"on_each_member's_sign": {"agree": 3, "disagree": 0}, "on_each_pair's_order": {"agree": 0, "disagree": 0, "too_close_to_tell": 3}, "mean_difference": 0.01, "mean_absolute_difference_as_percent_of_the_mean_size": 3.5, "mean_absolute_difference_in_changes_between_members_as_percent_of_their_mean_size": null}, "ωB97M-V against r²SCAN+rVV10": {"on_each_member's_sign": {"agree": 3, "disagree": 0}, "on_each_pair's_order": {"agree": 0, "disagree": 0, "too_close_to_tell": 3}, "mean_difference": 0.0, "mean_absolute_difference_as_percent_of_the_mean_size": 7.0, "mean_absolute_difference_in_changes_between_members_as_percent_of_their_mean_size": null}}}]}